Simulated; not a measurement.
{"formula": "Mg(NH3)2I2", "space_group": "C2/m", "property": "Bader charges", "method": {"name": "r²SCAN+rVV10, with Bader's analysis of the density", "program": "our DFT code", "known_error": "In our tests on over 100 crystals, our DFT code's and VASP's mean charges of an element differed by 0.01 e in the median, and by about 0.3 e at most, in perchlorates, where our DFT code's match a calculation with all the electrons."}, "notes": ["A Bader charge is not an oxidation state: in a salt it's usually smaller, and in an alloy it also counts how the atoms share the space.", "Our own script averages the atoms' charges, and gives any maximum of the density on a bond between two like atoms of a non-metal or metalloid to those atoms.", "The values leave out spin–orbit coupling.", "The remaining notes are on the crystal's structure and ground state.", "The gap in r²SCAN+rVV10 is typically 20 to 30% too narrow, by our tests.", "With spin–orbit coupling a gap in r²SCAN+rVV10 is usually too narrow, so it needn't be nearer the real one than the gap without."], "values": {"mean_charges_e": {"Mg": 1.71, "N": -1.28, "H": 0.41, "I": -0.81}, "mean_basin_volumes_Å3": {"Mg": 6.0, "N": 17.1, "H": 4.1, "I": 50.3}}, "structure": {"cell": {"a": 8.918, "b": 8.704, "c": 4.268, "beta": 90.98}, "sites": [["Mg", "2a", 0, 0, 0], ["N", "4i", 0.2387, 0, 0.0033], ["H", "4i", 0.2838, 0, 0.7857], ["H", "8j", 0.216, 0.4069, 0.8846], ["I", "4h", 0, 0.2393, 0.5]], "relaxed_in": "r²SCAN+rVV10", "starting_structure": "a guess, made by putting other elements into another crystal's structure, and relaxing or resizing it with learned potentials"}, "ground_state": {"method": "r²SCAN+rVV10", "program": "our DFT code", "energy_above_hull_meV_per_atom": 0, "magnetic_order": "none"}, "run_times": {"this_property": ["Our DFT code, r²SCAN+rVV10 single point with Bader charges (11 atoms, 216 k-points): 4 s on 16 vCPUs (AMD EPYC)."]}}